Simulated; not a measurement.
{"material": "Im-3m Ta(110) on Pmn2₁ AgCu₂PS₄(110)", "family": "metals on semiconductors and insulators", "design": {"substrate": "AgCu2PS4", "film": "Ta", "fit": 1}, "method": "One abrupt interface between two stoichiometric slabs in vacuum, at 0 K, with the film strained to the substrate. Indices are on the axes of each space group's standard setting. Each crystal was relaxed beforehand in r²SCAN+rVV10 in VASP. The learned potential PET-MAD ranked its faces and endings, and with D3 chose the arrangement, and but for magnetic metals and some other magnets set the film's thinning and inner displacements and each slab's far face, which DFT holds as they are. r²SCAN+rVV10 in our DFT code (PAW, 480 eV, dipole correction) relaxed up to 6 Å on each side of the interface, and the same atoms of each slab alone, for up to three pairs of endings. The values are those of the pair with the highest work of separation less the cost of its two cuts, which is the potential's less what the bare slabs gain in DFT. Band edges are those of the unstrained bulk crystals in HSE06, plus any spin–orbit shift from r²SCAN in VASP, lined up by the atoms' potentials in each slab's middle, and followed to the interface along any field there.", "check_against_measurements": {"summary": "The barriers were compared with published measurements on 249 pairs, whatever face was measured and with a pair's two barriers related by its measured gap, and were 0.45 eV off for electrons and 0.53 for holes (root mean square), with the largest misses on wide gaps. Their differences between two substrates under one metal beat predicting none, though for electrons only narrowly without the gaps of over 5 eV, but those between two metals on one substrate didn't: they were 0.44 eV off against 0.38, though 70% of those measured at 0.2 eV or more had the right sign. The works were compared with those of 62 pairs, mostly from liquid drops on ceramics or glass and then raised by 28% (the median by which the solid metals' calculated surface energies exceed their liquids' measured surface tensions), and were 0.76 J/m² too high on average, most of all on nitrides, SiC and diamond, and their differences were worse than predicting none (1.04 against 0.54 J/m²). The dipole is unchecked. Where two metals' barriers were calculated to differ by 0.65 eV or more, the measured difference was typically a third of that, so a ranking of metals is the calculation's, and may not hold in real contacts. The 25 electron barriers that were calculated at 0.6 eV or less, with 1.5 eV or more for holes, were 0.5 eV too low on average. About a fifth of the library was added after this comparison: most of its magnets, ordered alloys and semimetals, every crystal of over 24 atoms, and those with Pr, Nd or a noble gas. Eleven electron barriers with those metals, seven of them Cr's, were then 0.77 eV off, or 0.43 without Cr on BN, which was 2.2 eV too low. Three more were stopped unfinished.", "properties": {"electron barrier": {"bar": "missed, with an error in a change of substrate of 0.63 eV, against a bar of 0.40 and 1.31 for predicting no change", "least_change_taken_as_resolved": "0.65 eV"}, "hole barrier": {"bar": "missed, with an error in a change of substrate of 0.80 eV, against a bar of 0.40 and 1.71 for predicting no change", "least_change_taken_as_resolved": "0.8 eV"}}, "failed": {"a barrier's change between two metals on one substrate": "an error of 0.44 eV, against a bar of 0.40 and 0.38 for predicting no change", "work of separation": "an error in a change of 1.04 J/m², against a bar of 0.45 and 0.54 for predicting no change"}}, "known_limit": "Against measurements of liquid metals on crystals with a gap, this method's works of separation did worse than predicting no change. They are those of ideal, clean faces, and can be many times the measured ones, above all on diamond, SiC and nitrides.", "warnings": ["Nothing tests how far the two crystals would react in time, or whether this interface could be grown. Other faces, endings or oxygen contents can give very different values."], "caution": "Some of these results are doubtful; see the notes after them.", "substrate": {"formula": "AgCu2PS4", "space_group": "Pmn2_1", "lattice_lengths_A": [7.581, 6.244, 6.148], "face": "(110)", "cells_in_the_ending": 1, "outer_planes_before_relaxing": "AgS, CuS at 0.4 Å, CuS at 1.2 Å, PS at 1.7 Å", "on_the_relaxed_bare_face": "each element's outermost atom lies at a depth of 0.0 Å for S, 0.5 Å for Ag, 1.0 Å for Cu and 1.6 Å for P", "hse06_gap_eV": 2.49, "r2scan_rvv10_gap_without_spin_orbit_coupling_eV": 1.58, "spin_orbit_coupling_included": true, "bare_ionisation_energy_eV": 5.73, "bare_electron_affinity_eV": 3.24}, "film": {"formula": "Ta", "space_group": "Im-3m", "lattice_lengths_A": [3.294, 3.294, 3.294], "face": "(110)", "cells_in_the_ending": 1, "outer_planes_before_relaxing": "Ta, Ta at 2.3 Å", "note": "The lattice lengths are the unstrained crystal's, and the bare levels the strained film's.", "bare_work_function_eV": 4.97}, "fit": "16 cells of Ta(110) on 2 of AgCu₂PS₄(110), with [1-11] along [1-11], in 120.8 Å² and 208 atoms; the film is strained by +1.8% and −3.4% in the plane and +0.9% along its normal", "values": {"electron_barrier_eV": 1.81, "hole_barrier_eV": 0.69, "work_of_separation_J_per_m2": 3.21, "shortest_distance_across_A": 2.36, "interface_dipole_eV": -0.08}, "standard_errors": {"electron_barrier_eV": 0.2, "hole_barrier_eV": 0.2, "interface_dipole_eV": 0.2}, "definitions": {"electron_barrier_eV": "The substrate's conduction edge less the Fermi level.", "hole_barrier_eV": "The Fermi level less the substrate's valence edge.", "work_of_separation_J_per_m2": "The energy to part the interface into two relaxed slabs, with the film still strained.", "shortest_distance_across_A": "The shortest distance between an atom of the substrate and one of the film.", "interface_dipole_eV": "How far joining raises the film's levels against the substrate's, from where a common vacuum level puts them.", "standard_errors": "Rough allowances for tied endings, a field in a slab, charge in r²SCAN's bands or a semimetal's gap on the k-mesh. They aren't statistical, and leave out the method's own error."}, "search": ["the learned potential PET-MAD, with D3's dispersion, relaxed 32 placings, and has a work of separation of 3.30 J/m² for this one", "AgCu₂PS₄ ends, before relaxing and in one cell of its face, in AgS, CuS at 0.4 Å, CuS at 1.2 Å, PS at 1.7 Å"], "other_endings": [], "bonding": "shortest distance across 2.36 Å (Ta–S, the film's atom first); contacts within 1.17 times their covalent radii and 0.7 Å of both atoms' shortest: Ta–S 20.7 per nm² at 2.36–3.03 Å, Ta–P 3.3 per nm² at 2.41–2.99 Å, Ta–Cu 10.8 per nm² at 2.64–3.21 Å, Ta–Ag 4.1 per nm² at 2.82–3.07 Å", "structure": {"cell_A": [[6.148, 9.822, 0.0], [-6.148, 9.822, 0.0], [0.0, 0.0, 43.2]], "symbols": "Ag S Cu S Cu S P S S P S Cu S Cu S Ag Ag S Cu S Cu S P S S P S Cu S Cu S Ag Ag S Cu S Cu S P S S P S Cu S Cu S Ag Ag S Cu S Cu S P S S P S Cu S Cu S Ag Ag S Cu S Cu S P S S P S Cu S Cu S Ag Ag S Cu S Cu S P S S P S Cu S Cu S Ag Ag S Cu S Cu S P S S P S Cu S Cu S Ag Ag S Cu S Cu S P S S P S Cu S Cu S Ag Ta Ta Ta Ta Ta Ta Ta Ta Ta Ta Ta Ta Ta Ta Ta Ta Ta Ta Ta Ta Ta Ta Ta Ta Ta Ta Ta Ta Ta Ta Ta Ta Ta Ta Ta Ta Ta Ta Ta Ta Ta Ta Ta Ta Ta Ta Ta Ta Ta Ta Ta Ta Ta Ta Ta Ta Ta Ta Ta Ta Ta Ta Ta Ta Ta Ta Ta Ta Ta Ta Ta Ta Ta Ta Ta Ta Ta Ta Ta Ta", "substrate_atoms": 128, "positions_from_the_learned_potential_A": [[0.35, 7.02, 7.38], [2.65, 6.42, 6.82], [3.12, 8.34, 7.84], [5.19, 9.1, 7.34], [0.28, 3.31, 8.78], [-3.8, 13.17, 8.02], [3.1, 5.21, 8.42], [-0.96, 14.95, 8.48], [-4.21, 9.88, 8.86], [6.03, 9.67, 9.12], [-0.94, 11.51, 9.58], [-3.23, 11.75, 9.7], [2.34, 5.95, 10.23], [0.05, 6.17, 10.25], [-0.55, 18.17, 10.67], [3.07, 8.39, 10.69], [0.03, 2.7, 11.71], [-3.64, 12.46, 11.78], [-3.04, 14.61, 12.07], [-0.79, 14.89, 12.11], [0.03, 9.17, 12.71], [2.29, 9.27, 12.97], [-3.1, 11.16, 13.31], [-1.04, 11.03, 13.47], [2.03, 5.89, 13.75], [-0.02, 15.58, 13.91], [-0.79, 17.47, 14.24], [3.1, 7.75, 14.51], [-3.86, 11.85, 15.1], [0.03, 2.31, 15.15], [-0.56, 14.31, 15.45], [-3.06, 14.24, 15.53], [0.01, 8.53, 16.51], [2.51, 8.46, 16.58], [-3.04, 10.64, 16.89], [-0.79, 10.92, 16.93], [0.03, 5.2, 17.53], [2.29, 5.3, 17.79], [3.05, 7.19, 18.13], [-1.04, 16.88, 18.29], [-4.11, 11.74, 18.57], [-0.02, 11.61, 18.73], [-0.79, 13.51, 19.06], [-3.04, 13.6, 19.33], [2.29, 7.89, 19.92], [-0.14, 7.88, 20.23], [-0.52, 10.34, 20.3], [-3.08, 10.3, 20.45], [0.05, 5.34, 22.13], [2.26, 4.31, 21.3], [3.11, 6.33, 21.3], [-0.93, 16.58, 21.88], [0.36, 0.94, 22.1], [-3.68, 11.03, 22.83], [-3.18, 13.11, 23.0], [-1.08, 13.12, 23.01], [1.67, 8.14, 25.22], [0.04, 18.27, 22.66], [4.9, 9.64, 25.3], [2.7, 10.3, 24.82], [0.86, 2.43, 25.47], [-1.57, 3.39, 24.9], [-0.37, 16.33, 25.33], [2.46, 4.94, 24.79], [0.35, 16.84, 7.38], [-3.5, 6.42, 6.82], [-3.03, 8.34, 7.84], [-0.96, 9.1, 7.34], [0.28, 13.13, 8.78], [2.35, 13.17, 8.02], [-3.05, 5.21, 8.42], [-0.96, 5.13, 8.48], [1.94, 9.88, 8.86], [-0.12, 9.67, 9.12], [-0.94, 1.68, 9.58], [2.92, 11.75, 9.7], [2.34, 15.77, 10.23], [0.05, 15.99, 10.25], [-0.55, 8.35, 10.67], [-3.07, 8.39, 10.69], [0.03, 12.52, 11.71], [2.51, 12.46, 11.78], [3.1, 14.61, 12.07], [-0.79, 5.07, 12.11], [0.03, 19.0, 12.71], [-3.86, 9.27, 12.97], [3.05, 11.16, 13.31], [5.11, 11.03, 13.47], [2.03, 15.71, 13.75], [-0.02, 5.76, 13.91], [-0.79, 7.65, 14.24], [-3.04, 7.75, 14.51], [2.29, 11.85, 15.1], [0.03, 12.13, 15.15], [-0.56, 4.49, 15.45], [3.09, 14.24, 15.53], [0.01, 18.35, 16.51], [-3.64, 8.46, 16.58], [3.1, 10.64, 16.89], [5.36, 10.92, 16.93], [0.03, 15.03, 17.53], [2.29, 15.12, 17.79], [-3.1, 7.19, 18.13], [-1.04, 7.06, 18.29], [2.03, 11.74, 18.57], [-0.02, 1.79, 18.73], [-0.79, 3.68, 19.06], [3.1, 13.6, 19.33], [-3.86, 7.89, 19.92], [-0.01, 17.81, 20.17], [5.51, 10.25, 20.15], [3.0, 10.3, 20.48], [0.26, 14.38, 21.25], [2.71, 14.41, 21.4], [-2.62, 6.72, 21.75], [-0.69, 7.61, 22.35], [0.2, 11.55, 22.07], [2.32, 11.22, 22.77], [3.38, 13.09, 22.94], [-0.75, 2.91, 22.66], [-4.22, 7.84, 23.21], [-1.81, 8.44, 25.36], [-0.31, 11.02, 25.43], [-3.77, 9.47, 24.8], [1.5, 13.59, 25.37], [-1.08, 14.13, 25.03], [-0.37, 5.48, 25.35], [-3.17, 6.07, 24.75], [3.06, 8.83, 36.38], [3.64, 7.29, 34.15], [3.06, 8.83, 31.77], [3.63, 7.3, 29.42], [3.11, 8.87, 27.09], [1.52, 6.37, 36.38], [2.1, 4.84, 34.15], [1.52, 6.37, 31.77], [2.1, 4.85, 29.4], [1.54, 6.4, 27.01], [-0.01, 3.92, 36.38], [0.56, 2.38, 34.15], [-0.01, 3.92, 31.77], [0.58, 2.36, 29.45], [-0.02, 3.91, 27.17], [4.6, 11.28, 36.38], [5.17, 9.75, 34.15], [4.6, 11.28, 31.77], [5.16, 9.76, 29.39], [4.61, 11.32, 27.02], [-1.94, 15.58, 36.38], [-1.36, 14.04, 34.15], [-1.93, 15.58, 31.77], [-1.36, 14.07, 29.46], [-1.96, 15.57, 27.14], [-3.47, 13.12, 36.38], [-2.9, 11.59, 34.15], [-3.47, 13.12, 31.77], [-2.88, 11.6, 29.42], [-3.46, 13.12, 27.13], [-5.01, 10.67, 36.38], [-4.43, 9.13, 34.15], [-5.01, 10.67, 31.77], [-4.42, 9.12, 29.44], [-4.97, 10.62, 27.14], [-0.4, 18.03, 36.38], [0.18, 16.5, 34.15], [-0.4, 18.03, 31.77], [0.17, 16.52, 29.43], [-0.4, 18.03, 27.07], [-0.78, 12.51, 36.38], [-0.21, 10.97, 34.15], [-0.78, 12.51, 31.77], [-0.19, 10.96, 29.41], [-0.77, 12.56, 27.17], [-2.32, 10.05, 36.38], [-1.74, 8.52, 34.15], [-2.32, 10.05, 31.77], [-1.73, 8.53, 29.42], [-2.29, 10.1, 27.1], [-3.86, 7.6, 36.38], [-3.28, 6.06, 34.15], [-3.86, 7.6, 31.77], [-3.29, 6.07, 29.41], [-3.83, 7.7, 27.08], [0.75, 14.96, 36.38], [1.33, 13.43, 34.15], [0.76, 14.97, 31.77], [1.34, 13.42, 29.4], [0.77, 15.04, 27.11], [0.37, 9.44, 36.38], [0.95, 7.91, 34.15], [0.37, 9.44, 31.77], [0.96, 7.9, 29.38], [0.37, 9.35, 27.0], [-1.17, 6.98, 36.38], [-0.59, 5.45, 34.15], [-1.17, 6.99, 31.77], [-0.6, 5.45, 29.45], [-1.23, 6.93, 27.13], [-2.7, 4.53, 36.38], [4.02, 12.82, 34.15], [-2.7, 4.53, 31.77], [4.02, 12.8, 29.41], [-2.72, 4.48, 27.09], [1.91, 11.9, 36.38], [2.48, 10.36, 34.15], [1.91, 11.9, 31.77], [2.48, 10.36, 29.4], [1.91, 11.87, 27.03]], "relaxed_positions_A": [[0.35, 7.02, 7.38], [2.65, 6.42, 6.82], [3.12, 8.34, 7.84], [5.19, 9.1, 7.34], [0.28, 3.31, 8.78], [-3.8, 13.17, 8.02], [3.1, 5.21, 8.42], [-0.96, 14.95, 8.48], [-4.21, 9.88, 8.86], [6.03, 9.67, 9.12], [-0.94, 11.51, 9.58], [-3.23, 11.75, 9.7], [2.34, 5.95, 10.23], [0.05, 6.17, 10.25], [-0.55, 18.17, 10.67], [3.07, 8.39, 10.69], [0.03, 2.7, 11.71], [-3.64, 12.46, 11.78], [-3.04, 14.61, 12.07], [-0.79, 14.89, 12.11], [0.03, 9.17, 12.71], [2.29, 9.27, 12.97], [-3.1, 11.16, 13.31], [-1.04, 11.03, 13.47], [2.03, 5.89, 13.75], [-0.02, 15.58, 13.91], [-0.79, 17.47, 14.24], [3.1, 7.75, 14.51], [-3.86, 11.85, 15.1], [0.03, 2.31, 15.15], [-0.56, 14.31, 15.45], [-3.06, 14.24, 15.53], [0.01, 8.53, 16.51], [2.51, 8.46, 16.58], [-3.04, 10.64, 16.89], [-0.79, 10.92, 16.93], [0.03, 5.2, 17.53], [2.29, 5.3, 17.79], [3.05, 7.19, 18.13], [-1.04, 16.88, 18.29], [-4.11, 11.74, 18.57], [-0.02, 11.61, 18.73], [-0.79, 13.51, 19.06], [-3.04, 13.6, 19.33], [2.29, 7.89, 19.92], [-0.04, 7.9, 20.17], [-0.5, 10.32, 20.29], [-3.03, 10.3, 20.4], [-0.09, 5.22, 22.1], [2.27, 4.39, 21.3], [3.19, 6.37, 21.33], [-0.86, 16.63, 21.87], [0.28, 0.92, 22.15], [-3.71, 11.04, 22.76], [-3.23, 13.11, 22.97], [-1.12, 13.09, 23.05], [1.73, 8.06, 25.26], [0.13, 18.3, 22.65], [4.85, 9.58, 25.33], [2.64, 10.27, 24.9], [0.87, 2.3, 25.51], [-1.56, 3.32, 24.97], [-0.42, 16.3, 25.35], [2.41, 4.84, 24.84], [0.35, 16.84, 7.38], [-3.5, 6.42, 6.82], [-3.03, 8.34, 7.84], [-0.96, 9.1, 7.34], [0.28, 13.13, 8.78], [2.35, 13.17, 8.02], [-3.05, 5.21, 8.42], [-0.96, 5.13, 8.48], [1.94, 9.88, 8.86], [-0.12, 9.67, 9.12], [-0.94, 1.68, 9.58], [2.92, 11.75, 9.7], [2.34, 15.77, 10.23], [0.05, 15.99, 10.25], [-0.55, 8.35, 10.67], [-3.07, 8.39, 10.69], [0.03, 12.52, 11.71], [2.51, 12.46, 11.78], [3.1, 14.61, 12.07], [-0.79, 5.07, 12.11], [0.03, 19.0, 12.71], [-3.86, 9.27, 12.97], [3.05, 11.16, 13.31], [5.11, 11.03, 13.47], [2.03, 15.71, 13.75], [-0.02, 5.76, 13.91], [-0.79, 7.65, 14.24], [-3.04, 7.75, 14.51], [2.29, 11.85, 15.1], [0.03, 12.13, 15.15], [-0.56, 4.49, 15.45], [3.09, 14.24, 15.53], [0.01, 18.35, 16.51], [-3.64, 8.46, 16.58], [3.1, 10.64, 16.89], [5.36, 10.92, 16.93], [0.03, 15.03, 17.53], [2.29, 15.12, 17.79], [-3.1, 7.19, 18.13], [-1.04, 7.06, 18.29], [2.03, 11.74, 18.57], [-0.02, 1.79, 18.73], [-0.79, 3.68, 19.06], [3.1, 13.6, 19.33], [-3.86, 7.89, 19.92], [-0.01, 17.84, 20.13], [5.48, 10.26, 20.15], [2.96, 10.32, 20.51], [0.2, 14.34, 21.28], [2.65, 14.36, 21.4], [-2.68, 6.68, 21.77], [-0.71, 7.54, 22.26], [0.16, 11.52, 22.12], [2.28, 11.17, 22.82], [3.28, 13.08, 23.0], [-0.83, 2.86, 22.75], [-4.17, 7.85, 23.25], [-1.81, 8.43, 25.37], [-0.3, 10.95, 25.46], [-3.71, 9.54, 24.81], [1.46, 13.5, 25.41], [-1.14, 14.07, 25.09], [-0.39, 5.44, 25.39], [-3.27, 6.01, 24.83], [3.12, 8.8, 36.44], [3.69, 7.27, 34.21], [3.12, 8.8, 31.83], [3.68, 7.27, 29.49], [3.15, 8.85, 27.14], [1.58, 6.35, 36.44], [2.16, 4.81, 34.21], [1.58, 6.35, 31.83], [2.17, 4.82, 29.46], [1.58, 6.37, 27.08], [0.04, 3.89, 36.44], [0.62, 2.36, 34.21], [0.04, 3.89, 31.83], [0.64, 2.35, 29.52], [0.05, 3.87, 27.2], [4.65, 11.26, 36.44], [5.23, 9.72, 34.21], [4.66, 11.26, 31.83], [5.22, 9.73, 29.46], [4.67, 11.3, 27.06], [-1.88, 15.55, 36.44], [-1.3, 14.02, 34.21], [-1.88, 15.55, 31.83], [-1.32, 14.02, 29.52], [-1.95, 15.52, 27.18], [-3.42, 13.1, 36.44], [-2.84, 11.56, 34.21], [-3.41, 13.1, 31.83], [-2.82, 11.55, 29.49], [-3.4, 13.07, 27.14], [-4.95, 10.64, 36.44], [-4.38, 9.11, 34.21], [-4.95, 10.64, 31.83], [-4.37, 9.09, 29.52], [-4.9, 10.55, 27.23], [-0.34, 18.01, 36.44], [0.24, 16.47, 34.21], [-0.34, 18.01, 31.83], [0.22, 16.49, 29.5], [-0.36, 18.0, 27.1], [-0.73, 12.48, 36.44], [-0.15, 10.95, 34.21], [-0.72, 12.49, 31.83], [-0.13, 10.93, 29.5], [-0.73, 12.55, 27.21], [-2.26, 10.03, 36.44], [-1.69, 8.49, 34.21], [-2.26, 10.03, 31.83], [-1.68, 8.49, 29.51], [-2.24, 10.08, 27.19], [-3.8, 7.57, 36.44], [-3.22, 6.04, 34.21], [-3.8, 7.57, 31.83], [-3.23, 6.04, 29.46], [-3.81, 7.66, 27.15], [0.81, 14.94, 36.44], [1.39, 13.41, 34.21], [0.81, 14.94, 31.83], [1.39, 13.41, 29.47], [0.79, 15.03, 27.13], [0.43, 9.42, 36.44], [1.0, 7.88, 34.21], [0.43, 9.42, 31.83], [1.02, 7.9, 29.46], [0.46, 9.35, 27.08], [-1.11, 6.96, 36.44], [-0.53, 5.43, 34.21], [-1.11, 6.96, 31.83], [-0.53, 5.43, 29.51], [-1.16, 6.94, 27.15], [-2.65, 4.5, 36.44], [4.08, 12.79, 34.21], [-2.65, 4.51, 31.83], [4.09, 12.79, 29.47], [-2.66, 4.46, 27.13], [1.96, 11.87, 36.44], [2.54, 10.34, 34.21], [1.97, 11.87, 31.83], [2.54, 10.36, 29.49], [1.98, 11.84, 27.12]], "largest_force_eV_per_A": 0.013}, "notes_on_the_results": {"warnings": ["The Fermi level has reached r²SCAN's own valence band, whose carriers hold it back, so the barriers are less sure. The edges are read just behind the relaxed atoms.", "The joined cell has rearranged, moving an atom of P in AgCu₂PS₄ by 2.7 Å, and another search could end elsewhere.", "The crystals have begun to react or mix, and the values include that. These atoms have lost at least half of their shortest bonds to their own crystal, and are bonded to the other: 2 S of AgCu₂PS₄ (from Cu to Ta), 5 S of AgCu₂PS₄ (from P to Ta) and 1 P of AgCu₂PS₄ (from S to Ta)."]}, "run_times": ["structure search with the learned potential PET-MAD and D3 (208 atoms): 490 s on 16 vCPUs (AMD EPYC).", "r²SCAN+rVV10 potentials and edges of a bulk crystal in our DFT code (16 atoms): 9 s on 16 vCPUs (AMD EPYC).", "HSE06 band edges of a bulk crystal in our DFT code (16 atoms): 15 s on 16 vCPUs (AMD EPYC).", "r²SCAN+rVV10 relaxation of a slab in our DFT code, 3 runs (80 to 208 atoms): 81 to 1,707 s each on 16 vCPUs (AMD EPYC).", "r²SCAN+rVV10 single point of a slab in our DFT code (208 atoms): 340 s on 60 vCPUs (Intel Xeon).", "r²SCAN+rVV10 single point of a slab in our DFT code, 2 runs (80 to 128 atoms): 204 to 282 s each on 16 vCPUs (AMD EPYC)."]}